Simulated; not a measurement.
{"formula": "Fr2Tl3Cl5", "space_group": "C2/m", "property": "Bader charges", "method": {"name": "r²SCAN+rVV10, with Bader's analysis of the density", "program": "our DFT code", "known_error": "In our tests on over 100 crystals, our DFT code's and VASP's mean charges of an element differed by 0.01 e in the median, and by about 0.3 e at most, in perchlorates, where our DFT code's match a calculation with all the electrons."}, "notes": ["A Bader charge is not an oxidation state: in a salt it's usually smaller, and in an alloy it also counts how the atoms share the space.", "Our own script averages the atoms' charges, and gives any maximum of the density on a bond between two like atoms of a non-metal or metalloid to those atoms.", "The values leave out spin–orbit coupling.", "The remaining notes are on the crystal's structure and ground state.", "Nearly all the compounds of Fr from which the hull is built are copies of like elements' compounds, so a missing competing phase is likelier than usual.", "Without spin–orbit coupling, the gap in r²SCAN+rVV10 of a halide of Tl or Pb is typically about 10% too narrow.", "With spin–orbit coupling a gap in r²SCAN+rVV10 is usually too narrow, so it needn't be nearer the real one than the gap without."], "values": {"mean_charges_e": {"Fr": 0.87, "Tl": 0.71, "Cl": -0.77}, "mean_basin_volumes_Å3": {"Fr": 43.4, "Tl": 33.8, "Cl": 34.9}}, "structure": {"cell": {"a": 16.85, "b": 4.539, "c": 11.945, "beta": 126.36}, "sites": [["Fr", "4i", 0.1684, 0, 0.7665], ["Tl", "2a", 0, 0, 0], ["Tl", "4i", 0.3866, 0, 0.6291], ["Cl", "2d", 0, 0.5, 0.5], ["Cl", "4i", 0.2033, 0, 0.3052], ["Cl", "4i", 0.4082, 0, 0.0826]], "relaxed_in": "r²SCAN+rVV10", "starting_structure": "a guess, made by putting other elements into another crystal's structure, with its cell estimated from like compounds, by learned potentials and a fit to DFT's volumes"}, "ground_state": {"method": "r²SCAN+rVV10", "program": "our DFT code", "energy_above_hull_meV_per_atom": 52, "magnetic_order": "none"}, "run_times": {"this_property": ["Our DFT code, r²SCAN+rVV10 single point with Bader charges (10 atoms, 120 k-points): 11 s on 16 vCPUs (AMD EPYC)."]}}